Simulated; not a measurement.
{"reaction": "SiH2I2 + CH3CH2OH → SiHI2OCH2CH3 + H2", "what": "Protolysis in the gas: the CH3CH2O of CH3CH2OH takes the place of H on Si, and that leaves with its H.", "about": "One reaction of two uncharged molecules in the gas. The first is a precursor for atomic layer or chemical vapour deposition, a fragment of one or the product of its earlier exchanges, and the other a co-reactant, etchant, by-product or radical that it may meet. Such reactions run where doses overlap, and are only analogues of those on a surface. The reaction was listed by rule, so the same pair may react faster in another way, and its molecules may never have been made. Each is taken as a monomer, though some, such as BH3 and many of Al's, dimerise. Formulas show which atoms are joined, and no multiple bonds.", "method": {"program": "PySCF 2.15.1, in Gaussian basis sets with density fitting. Elements beyond Kr have scalar-relativistic core potentials, and lighter ones no relativity.", "search": "The learned potential OrbMol-v2 searched each molecule's shapes, conformers and spins. It sought the path from random guesses with the bonds half made, and by drawing the free molecules together, and followed each saddle down on both sides. Isomers of one complex are taken to interconvert freely.", "structures": "The lowest few forms of each molecule and the lowest path's saddles were relaxed in ωB97X-D3(BJ), in def2-TZVP with def2-SVP on C and H. So were that path's intermediates, and the reactants' complex and the deepest one where the potential binds them by over 34 kJ/mol, in one whole spin. That functional also gave the harmonic vibrations (by finite differences), the dipoles, the Mayer bond orders and the Hirshfeld charges, whose free atoms are spherical, spin-restricted Hartree–Fock ones.", "energies": "Single points on those structures in def2-TZVPD, with no counterpoise correction. ωB97M-V is the main method, and each molecule has the spin that is lowest in it. Open shells are unrestricted, and so is a singlet saddle, pair's complex or molecule with a partly filled d shell, where ωB97X-D3(BJ) finds that lower. Those states were tested for stability only in that functional, from which the others start. The d⁰ molecules of Cr, Ru and Os were tested too, unless a doubt says otherwise, but are taken as open shells only where all four functionals prefer that by 8 kJ/mol or more, since exact exchange favours it. Other singlet molecules are restricted and untested. r²SCAN has no exact exchange, and usually puts barriers too low. Spin–orbit coupling is left out, but for the levels of free O, OH and halogen atoms, which are from separate first-order PBE0 runs in our DFT code.", "CCSD(T)": "On restricted Hartree–Fock orbitals with a frozen core, in def2-TZVPP, plus MP2's change on going to def2-QZVPP. It isn't extrapolated to a complete basis. Transition metals' outer s and p shells, and the d shells of Ga to Br and In to I, are correlated in these valence bases with no counterpoise correction, which overbinds their saddles and complexes (by up to 26 kJ/mol, or 39%, in a few tests in MP2).", "thermal_terms": "Ideal gases at 1 bar, of rigid rotors with unscaled harmonic vibrations, each in one conformer. The entropy of modes under about 100 cm⁻¹ is damped by Grimme's formula. All the methods share these terms.", "rates": "Transition-state theory from the free reactants over each saddle, with Eckart's tunnelling. That is in series with their meeting, as hard spheres 5 Å across, and with the products' parting, by detailed balance with such a meeting (or for a single product, with its falling apart at kT/h). They're forward rates, in the limit of high pressure, with any complex in a steady state. An error of 10 kJ/mol changes one eightfold at 300 °C. The shared entropies' error can be tenfold too, and isn't in the spread."}, "known_errors": ["Against measurements on small molecules, ωB97M-V missed three of our five marks. Its reaction enthalpies are off by 7 kJ/mol on average (8%) in 27 cases with no transition metal, which passed, and by 20 (24%) in 14 with one, which missed. Its 16 rates of abstraction are off threefold on average, which passed. Its 12 other rates are off twentyfold, and their changes between like cases by 106%, which missed. The worst are its only two of transition metals: Ti(NMe2)4 with NH3 is ten million times too slow, for no known reason, and Fe(CO)4 with H2, which changes spin, 20,000 times too fast. Its 20 activation energies are off by 7 kJ/mol (42%), which missed. In that order CCSD(T), which lacks that Ti case, is off by 6%, 16%, elevenfold, eightfold and 21%. Four more cases have no calculated rate. Nearly all the rates are of silanes and germanes, and none is of Mo, W, Ru, Rh or Ir, nor of an exchange between centres, a silylation, an addition to an oxo or a transfer of O.", "In 47 random cases with a rate, most of them small, a separate search from other random starts gave one over ten times higher in 1 (2%), by 300,000 times, and over ten times lower in 2.", "DFT refines only the potential's lowest saddle for a stage, unless that fails. "], "molecules": {"SiH2I2": {"spin": "singlet", "reacting_bonds": ["Si–H 1.48 Å, order 0.94"], "charges_e": ["Si +0.24"], "dipole_D": 0.84, "symmetry_number": 2}, "CH3CH2OH": {"spin": "singlet", "reacting_bonds": ["H–O 0.96 Å, order 0.98"], "dipole_D": 1.66, "symmetry_number": 1}, "SiHI2OCH2CH3": {"spin": "singlet", "reacting_bonds": ["Si–O 1.62 Å, order 1.28"], "charges_e": ["Si +0.32"], "dipole_D": 1.58, "symmetry_number": 1}, "H2": {"spin": "singlet", "reacting_bonds": ["H–H 0.76 Å, order 1.00"], "dipole_D": 0.0, "symmetry_number": 2}}, "reaction_enthalpy_at_298_K_kJ_mol": {"ωB97M-V": -103.9, "PW6B95-D3(BJ)": -102.8, "PBE0-D3(BJ)": -95.9, "r²SCAN-D4": -107.8, "CCSD(T)": -104.6, "range": "11.9 kJ/mol, 12% of their mean size", "signs": "agree"}, "of_which_zero_point_kJ_mol": -17.3, "reaction_entropy_at_298_K_J_mol_K": -48.7, "ωB97M-V_reaction_free_energy_at_1_bar_kJ_mol": {"100 °C": -85.1, "200 °C": -79.5, "300 °C": -74.2, "400 °C": -69.0}, "paths": [{"whole_spin": "singlet", "tries": 264, "path": "The lowest found. A lower one may exist.", "stages": [{"saddle_between": "the reactants' complex and the products' complex, by descents in DFT", "imaginary_mode_cm-1": "1374i", "enthalpy_over_the_free_reactants_at_298_K_kJ_mol": {"ωB97M-V": 106.6, "PW6B95-D3(BJ)": 104.6, "PBE0-D3(BJ)": 98.5, "r²SCAN-D4": 94.7, "CCSD(T)": 112.3, "range": "17.6 kJ/mol, 17% of their mean size", "signs": "agree"}, "of_which_zero_point_kJ_mol": -5.3, "entropy_at_298_K_J_mol_K": -174.1, "parting": ["Si–H 1.71 Å, order 0.57", "H–O 1.14 Å, order 0.48"], "forming": ["Si–O 1.78 Å, order 0.79", "H–H 1.13 Å, order 0.36"], "other_bonds_between_the_two": ["Si–H 1.89 Å, order 0.18"], "charge_on_the_first_reactants_atoms_e": -0.16, "structure_Å": "I 0.00 0.00 0.00; Si 2.29 -0.10 -0.79; H 3.29 0.67 -0.03; H 1.98 1.26 -1.78; I 2.94 -2.35 0.12; C 0.95 -2.17 -3.31; H 0.33 -1.37 -3.73; H 0.84 -3.06 -3.95; H 0.58 -2.42 -2.31; C 2.41 -1.77 -3.27; H 2.82 -1.53 -4.26; H 3.04 -2.54 -2.80; O 2.61 -0.57 -2.48; H 2.21 0.49 -2.58"}]}], "rates": {"°C": [100, 200, 300, 400], "log10_rate_constant_cm3_per_molecule_and_s": {"ωB97M-V": [-29.8, -26.9, -24.8, -23.4], "PW6B95-D3(BJ)": [-29.6, -26.7, -24.7, -23.2], "PBE0-D3(BJ)": [-28.7, -26.0, -24.1, -22.7], "r²SCAN-D4": [-28.2, -25.6, -23.8, -22.4], "CCSD(T)": [-30.6, -27.5, -25.4, -23.8], "range": [2.4, 1.9, 1.6, 1.4]}, "ωB97M-V_log10_chance_per_collision": [-20.4, -17.5, -15.5, -14.0], "ωB97M-V_limited_at_300_°C_by": "a saddle", "ωB97M-V_tunnelling_factor_at_the_highest_saddle": [4.6, 2.3, 1.7, 1.5]}, "run_times": ["search over shapes, conformers and spins, with the learned potential OrbMol-v2, 4 runs (2 to 12 atoms): 12 to 32 s each on 4 vCPUs (AMD EPYC, Intel Xeon).", "ωB97X-D3(BJ) relaxations and vibrations, and single points in four functionals, in PySCF, 3 runs (2 to 9 atoms): 8 to 118 s each on 4 vCPUs (AMD EPYC, Intel Xeon).", "ωB97X-D3(BJ) relaxations and vibrations, and single points in four functionals, in PySCF (12 atoms): 813 s on 8 vCPUs (Intel Xeon).", "search for a reaction's path, with the learned potential OrbMol-v2, 2 runs (14 atoms): 273 to 577 s each on 16 vCPUs (AMD EPYC).", "ωB97X-D3(BJ) saddle search and vibrations, and single points in four functionals, in PySCF (14 atoms): 1,356 s on 8 vCPUs (AMD EPYC).", "CCSD(T) in a triple-zeta basis, and MP2 in that and a quadruple-zeta one, in PySCF, 2 runs (12 to 14 atoms): 1,298 to 1,931 s each on 16 vCPUs (AMD EPYC).", "CCSD(T) in a triple-zeta basis, and MP2 in that and a quadruple-zeta one, in PySCF (5 atoms): 122 s on 8 vCPUs (AMD EPYC).", "CCSD(T) in a triple-zeta basis, and MP2 in that and a quadruple-zeta one, in PySCF, 2 runs (2 to 9 atoms): 4 to 73 s each on 4 vCPUs (AMD EPYC, Intel Xeon)."]}